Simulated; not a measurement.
{"series": "Thermal ALD from Ti(CH3)Cl3 and Al(CH3CH(CH2)CH3)3", "what_changes": "the film or its face", "about": "These values are gathered from the members' own records, and the series may have further members that aren't given here. A pair of members is compared in the methods that have both. The methods disagree on it if two put it in opposite orders, each by more than any stated margin, and it's otherwise too close to tell if one is within that margin. Signs are counted likewise. A percentage is null where the mean size is within the margin. Agreement between methods doesn't show that they're right.", "quantities": [{"quantity": "the lowest temperature at which the precursor by itself goes on depositing its metal, or a carbide, nitride, oxide or phosphide of it, in K", "methods_and_checks": ["Our own mean-field simulations of thermal ALD on one face of the film, every 25 °C from 50 to 650 °C, with rate constants from plane-wave DFT: rev-vdW-DF2's structures and vibrations, and each functional's single points. Doses are 10 Pa of the precursor for 2 s and 100 Pa of each co-reactant for 10 s. optB88-vdW is close kin to rev-vdW-DF2, and RPBE has no dispersion, which can give a molecule a false barrier to landing. The model has only the film's own surface and buries free carbon only where a quantity says so, so it can miss the decomposition that ends a real window. It assumes that by-products never return, so that an uphill cycle can run, that a dose of Si or B limits itself, and that just one layer of a compound film can react in a cycle, and mixes freely. It also assumes that H and a co-reactant's own species don't crowd the precursor's, though in DFT's layers they do. Many windows rest on that, so a note gives rev-vdW-DF2's value with shared crowding where it differs. Each cycle has its own list of steps, whose choice can change a carbon-bearing precursor's growth hundreds of times, and decide whether there is any. A full layer can jam, since a step's products need their whole size in it, which can give a false lack of growth. Growth can be very sensitive to those sizes: making one residue 7% smaller cut one cycle's a hundredfold, and giving fragments that differ only in H their own sizes, in place of one, moved some onsets by over 200 K, in several functionals alike. Growth counts as the film's where it's near its composition, the precursor doesn't go on depositing with its residues, and no one foreign solid stays favoured, with over one atom a nm² of its foreign elements on the face, through all the doses (in unlimited growth, the precursor's) of the last cycle, or of most of the last ones where they swing. One usually is after some dose, so a real film may be impure. Growth doesn't count as self-limited where a longer dose of the precursor, or of a co-reactant with Al or Zn, was found to raise the deposit steeply, to several layers. All four functionals put every checked deposition from a halide, a carbonyl or RuO4 too far uphill, by about half of its enthalpy's mean size, so a lack of growth, or etching, may be false even where they agree. This model missed our pass mark against published processes (70% of each outcome right, and temperatures within 50 K, better than guessing their median and 75% in order). So did an earlier version, whose cases guided its changes. It ran at its own doses, on flat faces, and is fitted to no case, but wasn't built blind to any. Growth counted, self-limited or not, at any temperature that the paper tried, unless one foreign solid stayed favoured. The figures are rev-vdW-DF2's. Its new cases are too few for a pass. Of 6 processes that grew the metal, it grew it in 3, but all of those are just old cases with one more dose. In 6 that grew an oxide or a nitride, it grew no metal, but nothing else either. For 7 precursors, its temperatures of decomposition were a mean 219 K from the published ones (42% of the absolute temperature; +162 K with its sign), or 120 K (23%; +40 K) if their carbon can become graphite, against 85 K for guessing their median. Many of the published ones are only upper bounds, and one is disputed. On the old cases, which are no test of the changes, it grew the metal in 19 of the 24 that did (RPBE in 4, and rev-vdW-DF2 in 2 if every adsorbate crowds every other), and wrongly in 3 of the 11 that didn't. It was off by 78 K (16%; +58 K) in 18 lowest reported temperatures of growth, against 47 K for guessing, and by 267 K (50%; +255 K) in 8 of decomposition, or 126 K (24%; +37 K) with graphite, against 86 K. Temperatures outside 50 to 650 °C count as those ends, and without graphite 9 of the 15 precursors didn't decompose below 650 °C. Most of the processes that grew the metal burn the ligands of Ru, Rh or Ir, and none confirms the model's growth from a chloride, or of a silicide or an aluminide. The model also missed our pass mark on published processes for Co, Cu, Ni, Pt, W and four nitrides, with no silicide or aluminide among them. They were listed beforehand, but the model was then changed after runs on closely related cycles, and a few weren't calculated. In rev-vdW-DF2 it grew the metal in 13 of 15 that did (7 if every adsorbate crowds every other, and 4 in RPBE), though two of those were only a Cu precursor's own decomposition. The count stayed at 13 until more of nitrogen's steps were added, which made it 14, but that came after these results had been seen, so the gain is no test. It grew the metal in just 2 of 12 more that had been set aside as poorer tests. It grew a conducting nitride in 2 of 10 that did, and only from 450 °C. Of 28 that gave an oxide, another nitride or nothing, it wrongly grew the conductor in 11 (4 with that crowding), and nothing in 14. With O₂ or O₃ as the only co-reactant, all 12 processes of Co, Cu, Ni and W really gave oxides, but it gave the metal in 7. It was off by a mean 122 K (23% of the absolute temperature; +89 K with its sign) in 11 lowest reported temperatures of growth, most of all on the nitrides, against 79 K for guessing their median. In 11 temperatures of decomposition, many only bounds and none on Cu or Ni, it was off by 264 K (51%; +264 K), or 135 K (26%; +84 K) with graphite, against 66 K. Those figures count as 650 °C the 2 that didn't grow below that, and the 7 that didn't decompose (1 with graphite)."], "members": [{"member": "Al₃Ti(110)", "note": "With shared crowding, 448 K. Any metal from the precursor by itself grows at this compound face's rates, though it would soon cover the face, so such growth may be false. The precursor's carbon has no sink in the model's main runs, so any that stays shuts the face, and limits the growth by assumption. A lack of deposition by the precursor alone, or a window's upper end, is therefore no sign that it's stable. In the other limit, if its carbon can also become graphite with no barrier, which may be too easy, the precursor alone first goes on depositing at 125 °C in rev-vdW-DF2. Only bare C atoms and chains become graphite, so any other fragments can jam the face, and delay that by over 100 K. TiCl3 leaves as fast as its vapour pressure in the model allows at 200 to 225 °C in r²SCAN+rVV10; 225 °C in optB88-vdW. That rate is an upper bound, and the pressure can be several powers of ten off, so any etching, onset or end of growth there is unsure. Near or below the simulated amounts of C*, DFT's layers rebuild the face or react, so their saturation is unsure, and a real face may go on reacting.", "r²SCAN+rVV10": 498.0, "optB88-vdW": 548.0}, {"member": "γ-TiAl(110)", "note": "No temperature can be given in rev-vdW-DF2 and optB88-vdW. With shared crowding, 523 K. Any metal from the precursor by itself grows at this compound face's rates, though it would soon cover the face, so such growth may be false. The precursor's carbon has no sink in the model's main runs, so any that stays shuts the face, and limits the growth by assumption. A lack of deposition by the precursor alone, or a window's upper end, is therefore no sign that it's stable. In the other limit, if its carbon can also become graphite with no barrier, which may be too easy, the precursor alone first goes on depositing at 175 °C in rev-vdW-DF2. Only bare C atoms and chains become graphite, so any other fragments can jam the face, and delay that by over 100 K. TiCl3 leaves as fast as its vapour pressure in the model allows at 200 °C in r²SCAN+rVV10. That rate is an upper bound, and the pressure can be several powers of ten off, so any etching, onset or end of growth there is unsure. Near or below the simulated amounts of C*, DFT's layers rebuild the face or react, so their saturation is unsure, and a real face may go on reacting."}]}, {"quantity": "the lowest temperature at which one dose of the precursor by itself leaves a C atom a nm² in broken ligands, in K", "methods_and_checks": ["Our own mean-field simulations of thermal ALD on one face of the film, every 25 °C from 50 to 650 °C, with rate constants from plane-wave DFT: rev-vdW-DF2's structures and vibrations, and each functional's single points. Doses are 10 Pa of the precursor for 2 s and 100 Pa of each co-reactant for 10 s. optB88-vdW is close kin to rev-vdW-DF2, and RPBE has no dispersion, which can give a molecule a false barrier to landing. The model has only the film's own surface and buries free carbon only where a quantity says so, so it can miss the decomposition that ends a real window. It assumes that by-products never return, so that an uphill cycle can run, that a dose of Si or B limits itself, and that just one layer of a compound film can react in a cycle, and mixes freely. It also assumes that H and a co-reactant's own species don't crowd the precursor's, though in DFT's layers they do. Many windows rest on that, so a note gives rev-vdW-DF2's value with shared crowding where it differs. Each cycle has its own list of steps, whose choice can change a carbon-bearing precursor's growth hundreds of times, and decide whether there is any. A full layer can jam, since a step's products need their whole size in it, which can give a false lack of growth. Growth can be very sensitive to those sizes: making one residue 7% smaller cut one cycle's a hundredfold, and giving fragments that differ only in H their own sizes, in place of one, moved some onsets by over 200 K, in several functionals alike. Growth counts as the film's where it's near its composition, the precursor doesn't go on depositing with its residues, and no one foreign solid stays favoured, with over one atom a nm² of its foreign elements on the face, through all the doses (in unlimited growth, the precursor's) of the last cycle, or of most of the last ones where they swing. One usually is after some dose, so a real film may be impure. Growth doesn't count as self-limited where a longer dose of the precursor, or of a co-reactant with Al or Zn, was found to raise the deposit steeply, to several layers. All four functionals put every checked deposition from a halide, a carbonyl or RuO4 too far uphill, by about half of its enthalpy's mean size, so a lack of growth, or etching, may be false even where they agree. This model missed our pass mark against published processes (70% of each outcome right, and temperatures within 50 K, better than guessing their median and 75% in order). So did an earlier version, whose cases guided its changes. It ran at its own doses, on flat faces, and is fitted to no case, but wasn't built blind to any. Growth counted, self-limited or not, at any temperature that the paper tried, unless one foreign solid stayed favoured. The figures are rev-vdW-DF2's. Its new cases are too few for a pass. Of 6 processes that grew the metal, it grew it in 3, but all of those are just old cases with one more dose. In 6 that grew an oxide or a nitride, it grew no metal, but nothing else either. For 7 precursors, its temperatures of decomposition were a mean 219 K from the published ones (42% of the absolute temperature; +162 K with its sign), or 120 K (23%; +40 K) if their carbon can become graphite, against 85 K for guessing their median. Many of the published ones are only upper bounds, and one is disputed. On the old cases, which are no test of the changes, it grew the metal in 19 of the 24 that did (RPBE in 4, and rev-vdW-DF2 in 2 if every adsorbate crowds every other), and wrongly in 3 of the 11 that didn't. It was off by 78 K (16%; +58 K) in 18 lowest reported temperatures of growth, against 47 K for guessing, and by 267 K (50%; +255 K) in 8 of decomposition, or 126 K (24%; +37 K) with graphite, against 86 K. Temperatures outside 50 to 650 °C count as those ends, and without graphite 9 of the 15 precursors didn't decompose below 650 °C. Most of the processes that grew the metal burn the ligands of Ru, Rh or Ir, and none confirms the model's growth from a chloride, or of a silicide or an aluminide. The model also missed our pass mark on published processes for Co, Cu, Ni, Pt, W and four nitrides, with no silicide or aluminide among them. They were listed beforehand, but the model was then changed after runs on closely related cycles, and a few weren't calculated. In rev-vdW-DF2 it grew the metal in 13 of 15 that did (7 if every adsorbate crowds every other, and 4 in RPBE), though two of those were only a Cu precursor's own decomposition. The count stayed at 13 until more of nitrogen's steps were added, which made it 14, but that came after these results had been seen, so the gain is no test. It grew the metal in just 2 of 12 more that had been set aside as poorer tests. It grew a conducting nitride in 2 of 10 that did, and only from 450 °C. Of 28 that gave an oxide, another nitride or nothing, it wrongly grew the conductor in 11 (4 with that crowding), and nothing in 14. With O₂ or O₃ as the only co-reactant, all 12 processes of Co, Cu, Ni and W really gave oxides, but it gave the metal in 7. It was off by a mean 122 K (23% of the absolute temperature; +89 K with its sign) in 11 lowest reported temperatures of growth, most of all on the nitrides, against 79 K for guessing their median. In 11 temperatures of decomposition, many only bounds and none on Cu or Ni, it was off by 264 K (51%; +264 K), or 135 K (26%; +84 K) with graphite, against 66 K. Those figures count as 650 °C the 2 that didn't grow below that, and the 7 that didn't decompose (1 with graphite)."], "members": [{"member": "Al₃Ti(110)", "note": "None up to 923 K in RPBE. Any metal from the precursor by itself grows at this compound face's rates, though it would soon cover the face, so such growth may be false. The precursor's carbon has no sink in the model's main runs, so any that stays shuts the face, and limits the growth by assumption. A lack of deposition by the precursor alone, or a window's upper end, is therefore no sign that it's stable. In the other limit, if its carbon can also become graphite with no barrier, which may be too easy, the precursor alone first goes on depositing at 125 °C in rev-vdW-DF2. Only bare C atoms and chains become graphite, so any other fragments can jam the face, and delay that by over 100 K. TiCl3 leaves as fast as its vapour pressure in the model allows at 200 to 225 °C in r²SCAN+rVV10; 225 °C in optB88-vdW. That rate is an upper bound, and the pressure can be several powers of ten off, so any etching, onset or end of growth there is unsure. Near or below the simulated amounts of C*, DFT's layers rebuild the face or react, so their saturation is unsure, and a real face may go on reacting."}, {"member": "γ-TiAl(110)", "note": "Any metal from the precursor by itself grows at this compound face's rates, though it would soon cover the face, so such growth may be false. The precursor's carbon has no sink in the model's main runs, so any that stays shuts the face, and limits the growth by assumption. A lack of deposition by the precursor alone, or a window's upper end, is therefore no sign that it's stable. In the other limit, if its carbon can also become graphite with no barrier, which may be too easy, the precursor alone first goes on depositing at 175 °C in rev-vdW-DF2. Only bare C atoms and chains become graphite, so any other fragments can jam the face, and delay that by over 100 K. TiCl3 leaves as fast as its vapour pressure in the model allows at 200 °C in r²SCAN+rVV10. That rate is an upper bound, and the pressure can be several powers of ten off, so any etching, onset or end of growth there is unsure. Near or below the simulated amounts of C*, DFT's layers rebuild the face or react, so their saturation is unsure, and a real face may go on reacting."}]}, {"quantity": "the lowest temperature at which the precursor by itself goes on depositing if its carbon can also become graphite with no barrier, in K", "methods_and_checks": ["Our own mean-field simulations of thermal ALD on one face of the film, every 25 °C from 50 to 650 °C, with rate constants from plane-wave DFT: rev-vdW-DF2's structures and vibrations, and each functional's single points. Doses are 10 Pa of the precursor for 2 s and 100 Pa of each co-reactant for 10 s. optB88-vdW is close kin to rev-vdW-DF2, and RPBE has no dispersion, which can give a molecule a false barrier to landing. The model has only the film's own surface and buries free carbon only where a quantity says so, so it can miss the decomposition that ends a real window. It assumes that by-products never return, so that an uphill cycle can run, that a dose of Si or B limits itself, and that just one layer of a compound film can react in a cycle, and mixes freely. It also assumes that H and a co-reactant's own species don't crowd the precursor's, though in DFT's layers they do. Many windows rest on that, so a note gives rev-vdW-DF2's value with shared crowding where it differs. Each cycle has its own list of steps, whose choice can change a carbon-bearing precursor's growth hundreds of times, and decide whether there is any. A full layer can jam, since a step's products need their whole size in it, which can give a false lack of growth. Growth can be very sensitive to those sizes: making one residue 7% smaller cut one cycle's a hundredfold, and giving fragments that differ only in H their own sizes, in place of one, moved some onsets by over 200 K, in several functionals alike. Growth counts as the film's where it's near its composition, the precursor doesn't go on depositing with its residues, and no one foreign solid stays favoured, with over one atom a nm² of its foreign elements on the face, through all the doses (in unlimited growth, the precursor's) of the last cycle, or of most of the last ones where they swing. One usually is after some dose, so a real film may be impure. Growth doesn't count as self-limited where a longer dose of the precursor, or of a co-reactant with Al or Zn, was found to raise the deposit steeply, to several layers. All four functionals put every checked deposition from a halide, a carbonyl or RuO4 too far uphill, by about half of its enthalpy's mean size, so a lack of growth, or etching, may be false even where they agree. This model missed our pass mark against published processes (70% of each outcome right, and temperatures within 50 K, better than guessing their median and 75% in order). So did an earlier version, whose cases guided its changes. It ran at its own doses, on flat faces, and is fitted to no case, but wasn't built blind to any. Growth counted, self-limited or not, at any temperature that the paper tried, unless one foreign solid stayed favoured. The figures are rev-vdW-DF2's. Its new cases are too few for a pass. Of 6 processes that grew the metal, it grew it in 3, but all of those are just old cases with one more dose. In 6 that grew an oxide or a nitride, it grew no metal, but nothing else either. For 7 precursors, its temperatures of decomposition were a mean 219 K from the published ones (42% of the absolute temperature; +162 K with its sign), or 120 K (23%; +40 K) if their carbon can become graphite, against 85 K for guessing their median. Many of the published ones are only upper bounds, and one is disputed. On the old cases, which are no test of the changes, it grew the metal in 19 of the 24 that did (RPBE in 4, and rev-vdW-DF2 in 2 if every adsorbate crowds every other), and wrongly in 3 of the 11 that didn't. It was off by 78 K (16%; +58 K) in 18 lowest reported temperatures of growth, against 47 K for guessing, and by 267 K (50%; +255 K) in 8 of decomposition, or 126 K (24%; +37 K) with graphite, against 86 K. Temperatures outside 50 to 650 °C count as those ends, and without graphite 9 of the 15 precursors didn't decompose below 650 °C. Most of the processes that grew the metal burn the ligands of Ru, Rh or Ir, and none confirms the model's growth from a chloride, or of a silicide or an aluminide. The model also missed our pass mark on published processes for Co, Cu, Ni, Pt, W and four nitrides, with no silicide or aluminide among them. They were listed beforehand, but the model was then changed after runs on closely related cycles, and a few weren't calculated. In rev-vdW-DF2 it grew the metal in 13 of 15 that did (7 if every adsorbate crowds every other, and 4 in RPBE), though two of those were only a Cu precursor's own decomposition. The count stayed at 13 until more of nitrogen's steps were added, which made it 14, but that came after these results had been seen, so the gain is no test. It grew the metal in just 2 of 12 more that had been set aside as poorer tests. It grew a conducting nitride in 2 of 10 that did, and only from 450 °C. Of 28 that gave an oxide, another nitride or nothing, it wrongly grew the conductor in 11 (4 with that crowding), and nothing in 14. With O₂ or O₃ as the only co-reactant, all 12 processes of Co, Cu, Ni and W really gave oxides, but it gave the metal in 7. It was off by a mean 122 K (23% of the absolute temperature; +89 K with its sign) in 11 lowest reported temperatures of growth, most of all on the nitrides, against 79 K for guessing their median. In 11 temperatures of decomposition, many only bounds and none on Cu or Ni, it was off by 264 K (51%; +264 K), or 135 K (26%; +84 K) with graphite, against 66 K. Those figures count as 650 °C the 2 that didn't grow below that, and the 7 that didn't decompose (1 with graphite)."], "members": [{"member": "Al₃Ti(110)", "note": "Any metal from the precursor by itself grows at this compound face's rates, though it would soon cover the face, so such growth may be false. The precursor's carbon has no sink in the model's main runs, so any that stays shuts the face, and limits the growth by assumption. A lack of deposition by the precursor alone, or a window's upper end, is therefore no sign that it's stable. In the other limit, if its carbon can also become graphite with no barrier, which may be too easy, the precursor alone first goes on depositing at 125 °C in rev-vdW-DF2. Only bare C atoms and chains become graphite, so any other fragments can jam the face, and delay that by over 100 K. TiCl3 leaves as fast as its vapour pressure in the model allows at 200 to 225 °C in r²SCAN+rVV10; 225 °C in optB88-vdW. That rate is an upper bound, and the pressure can be several powers of ten off, so any etching, onset or end of growth there is unsure. Near or below the simulated amounts of C*, DFT's layers rebuild the face or react, so their saturation is unsure, and a real face may go on reacting."}, {"member": "γ-TiAl(110)", "note": "With shared crowding, 498 K. Any metal from the precursor by itself grows at this compound face's rates, though it would soon cover the face, so such growth may be false. The precursor's carbon has no sink in the model's main runs, so any that stays shuts the face, and limits the growth by assumption. A lack of deposition by the precursor alone, or a window's upper end, is therefore no sign that it's stable. In the other limit, if its carbon can also become graphite with no barrier, which may be too easy, the precursor alone first goes on depositing at 175 °C in rev-vdW-DF2. Only bare C atoms and chains become graphite, so any other fragments can jam the face, and delay that by over 100 K. TiCl3 leaves as fast as its vapour pressure in the model allows at 200 °C in r²SCAN+rVV10. That rate is an upper bound, and the pressure can be several powers of ten off, so any etching, onset or end of growth there is unsure. Near or below the simulated amounts of C*, DFT's layers rebuild the face or react, so their saturation is unsure, and a real face may go on reacting.", "rev-vdW-DF2": 448.0, "optB88-vdW": 448.0}]}, {"quantity": "the width of the film's window of self-limited growth up to 400 °C, in K (25 for each temperature in it)", "methods_and_checks": ["Our own mean-field simulations of thermal ALD on one face of the film, every 25 °C from 50 to 650 °C, with rate constants from plane-wave DFT: rev-vdW-DF2's structures and vibrations, and each functional's single points. Doses are 10 Pa of the precursor for 2 s and 100 Pa of each co-reactant for 10 s. optB88-vdW is close kin to rev-vdW-DF2, and RPBE has no dispersion, which can give a molecule a false barrier to landing. The model has only the film's own surface and buries free carbon only where a quantity says so, so it can miss the decomposition that ends a real window. It assumes that by-products never return, so that an uphill cycle can run, that a dose of Si or B limits itself, and that just one layer of a compound film can react in a cycle, and mixes freely. It also assumes that H and a co-reactant's own species don't crowd the precursor's, though in DFT's layers they do. Many windows rest on that, so a note gives rev-vdW-DF2's value with shared crowding where it differs. Each cycle has its own list of steps, whose choice can change a carbon-bearing precursor's growth hundreds of times, and decide whether there is any. A full layer can jam, since a step's products need their whole size in it, which can give a false lack of growth. Growth can be very sensitive to those sizes: making one residue 7% smaller cut one cycle's a hundredfold, and giving fragments that differ only in H their own sizes, in place of one, moved some onsets by over 200 K, in several functionals alike. Growth counts as the film's where it's near its composition, the precursor doesn't go on depositing with its residues, and no one foreign solid stays favoured, with over one atom a nm² of its foreign elements on the face, through all the doses (in unlimited growth, the precursor's) of the last cycle, or of most of the last ones where they swing. One usually is after some dose, so a real film may be impure. Growth doesn't count as self-limited where a longer dose of the precursor, or of a co-reactant with Al or Zn, was found to raise the deposit steeply, to several layers. All four functionals put every checked deposition from a halide, a carbonyl or RuO4 too far uphill, by about half of its enthalpy's mean size, so a lack of growth, or etching, may be false even where they agree. This model missed our pass mark against published processes (70% of each outcome right, and temperatures within 50 K, better than guessing their median and 75% in order). So did an earlier version, whose cases guided its changes. It ran at its own doses, on flat faces, and is fitted to no case, but wasn't built blind to any. Growth counted, self-limited or not, at any temperature that the paper tried, unless one foreign solid stayed favoured. The figures are rev-vdW-DF2's. Its new cases are too few for a pass. Of 6 processes that grew the metal, it grew it in 3, but all of those are just old cases with one more dose. In 6 that grew an oxide or a nitride, it grew no metal, but nothing else either. For 7 precursors, its temperatures of decomposition were a mean 219 K from the published ones (42% of the absolute temperature; +162 K with its sign), or 120 K (23%; +40 K) if their carbon can become graphite, against 85 K for guessing their median. Many of the published ones are only upper bounds, and one is disputed. On the old cases, which are no test of the changes, it grew the metal in 19 of the 24 that did (RPBE in 4, and rev-vdW-DF2 in 2 if every adsorbate crowds every other), and wrongly in 3 of the 11 that didn't. It was off by 78 K (16%; +58 K) in 18 lowest reported temperatures of growth, against 47 K for guessing, and by 267 K (50%; +255 K) in 8 of decomposition, or 126 K (24%; +37 K) with graphite, against 86 K. Temperatures outside 50 to 650 °C count as those ends, and without graphite 9 of the 15 precursors didn't decompose below 650 °C. Most of the processes that grew the metal burn the ligands of Ru, Rh or Ir, and none confirms the model's growth from a chloride, or of a silicide or an aluminide. The model also missed our pass mark on published processes for Co, Cu, Ni, Pt, W and four nitrides, with no silicide or aluminide among them. They were listed beforehand, but the model was then changed after runs on closely related cycles, and a few weren't calculated. In rev-vdW-DF2 it grew the metal in 13 of 15 that did (7 if every adsorbate crowds every other, and 4 in RPBE), though two of those were only a Cu precursor's own decomposition. The count stayed at 13 until more of nitrogen's steps were added, which made it 14, but that came after these results had been seen, so the gain is no test. It grew the metal in just 2 of 12 more that had been set aside as poorer tests. It grew a conducting nitride in 2 of 10 that did, and only from 450 °C. Of 28 that gave an oxide, another nitride or nothing, it wrongly grew the conductor in 11 (4 with that crowding), and nothing in 14. With O₂ or O₃ as the only co-reactant, all 12 processes of Co, Cu, Ni and W really gave oxides, but it gave the metal in 7. It was off by a mean 122 K (23% of the absolute temperature; +89 K with its sign) in 11 lowest reported temperatures of growth, most of all on the nitrides, against 79 K for guessing their median. In 11 temperatures of decomposition, many only bounds and none on Cu or Ni, it was off by 264 K (51%; +264 K), or 135 K (26%; +84 K) with graphite, against 66 K. Those figures count as 650 °C the 2 that didn't grow below that, and the 7 that didn't decompose (1 with graphite)."], "members": [{"member": "Al₃Ti(110)", "note": "Any metal from the precursor by itself grows at this compound face's rates, though it would soon cover the face, so such growth may be false. The precursor's carbon has no sink in the model's main runs, so any that stays shuts the face, and limits the growth by assumption. A lack of deposition by the precursor alone, or a window's upper end, is therefore no sign that it's stable. In the other limit, if its carbon can also become graphite with no barrier, which may be too easy, the precursor alone first goes on depositing at 125 °C in rev-vdW-DF2. Only bare C atoms and chains become graphite, so any other fragments can jam the face, and delay that by over 100 K. TiCl3 leaves as fast as its vapour pressure in the model allows at 200 to 225 °C in r²SCAN+rVV10; 225 °C in optB88-vdW. That rate is an upper bound, and the pressure can be several powers of ten off, so any etching, onset or end of growth there is unsure. At 75 and 125 to 250 °C in rev-vdW-DF2; 150 and 250 °C in r²SCAN+rVV10; 100 and 250 to 300 °C in optB88-vdW the cycles don't settle, but swing, and their mean is given. Such swings need the model's uniform layer, and may not be real. In rev-vdW-DF2 at 150 to 175, 275 to 325 and 400 °C a dose converts or removes nearly all of the main solid in the one layer within reach, so with a deeper reach it might go on. Near or below the simulated amounts of C*, DFT's layers rebuild the face or react, so their saturation is unsure, and a real face may go on reacting.", "rev-vdW-DF2": 0.0, "r²SCAN+rVV10": 0.0, "optB88-vdW": 0.0, "RPBE": 0.0}, {"member": "γ-TiAl(110)", "note": "Any metal from the precursor by itself grows at this compound face's rates, though it would soon cover the face, so such growth may be false. The precursor's carbon has no sink in the model's main runs, so any that stays shuts the face, and limits the growth by assumption. A lack of deposition by the precursor alone, or a window's upper end, is therefore no sign that it's stable. In the other limit, if its carbon can also become graphite with no barrier, which may be too easy, the precursor alone first goes on depositing at 175 °C in rev-vdW-DF2. Only bare C atoms and chains become graphite, so any other fragments can jam the face, and delay that by over 100 K. TiCl3 leaves as fast as its vapour pressure in the model allows at 200 °C in r²SCAN+rVV10. That rate is an upper bound, and the pressure can be several powers of ten off, so any etching, onset or end of growth there is unsure. Near or below the simulated amounts of C*, DFT's layers rebuild the face or react, so their saturation is unsure, and a real face may go on reacting.", "rev-vdW-DF2": 0.0, "r²SCAN+rVV10": 0.0, "optB88-vdW": 0.0, "RPBE": 0.0}], "agreement": {"margin": 25.0, "all methods but RPBE": {"on_each_member's_sign": {"agree": 0, "disagree": 0, "too_close_to_tell": 2}, "on_each_pair's_order": {"agree": 0, "disagree": 0, "too_close_to_tell": 1}}, "all methods": {"on_each_member's_sign": {"agree": 0, "disagree": 0, "too_close_to_tell": 2}, "on_each_pair's_order": {"agree": 0, "disagree": 0, "too_close_to_tell": 1}}, "r²SCAN+rVV10 against rev-vdW-DF2": {"on_each_member's_sign": {"agree": 0, "disagree": 0, "too_close_to_tell": 2}, "on_each_pair's_order": {"agree": 0, "disagree": 0, "too_close_to_tell": 1}, "mean_difference": 0.0, "mean_absolute_difference_as_percent_of_the_mean_size": null, "mean_absolute_difference_in_changes_between_members_as_percent_of_their_mean_size": null}, "optB88-vdW against rev-vdW-DF2": {"on_each_member's_sign": {"agree": 0, "disagree": 0, "too_close_to_tell": 2}, "on_each_pair's_order": {"agree": 0, "disagree": 0, "too_close_to_tell": 1}, "mean_difference": 0.0, "mean_absolute_difference_as_percent_of_the_mean_size": null, "mean_absolute_difference_in_changes_between_members_as_percent_of_their_mean_size": null}, "RPBE against rev-vdW-DF2": {"on_each_member's_sign": {"agree": 0, "disagree": 0, "too_close_to_tell": 2}, "on_each_pair's_order": {"agree": 0, "disagree": 0, "too_close_to_tell": 1}, "mean_difference": 0.0, "mean_absolute_difference_as_percent_of_the_mean_size": null, "mean_absolute_difference_in_changes_between_members_as_percent_of_their_mean_size": null}}}]}